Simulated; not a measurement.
{"material": "Pmc2₁ ScAlN₂(100) [wurtzite (11-20)] on Pnna BiNbO₄(010)", "family": "junctions of semiconductors and insulators", "design": {"substrate": "BiNbO4", "film": "ScAlN2", "fit": 1}, "method": "One abrupt interface between two stoichiometric slabs in vacuum, at 0 K, with the film strained to the substrate. Indices are on the axes of each space group's standard setting. Each crystal was relaxed beforehand in r²SCAN+rVV10 in VASP. The learned potential PET-MAD ranked its faces and endings, and with D3 chose the arrangement, and but for magnetic metals and some other magnets set the film's thinning and inner displacements and each slab's far face, which DFT holds as they are. r²SCAN+rVV10 in our DFT code (PAW, 480 eV, dipole correction) relaxed up to 6 Å on each side of the interface, and the same atoms of each slab alone, for up to three pairs of endings. The values are those of the pair with the highest work of separation less the cost of its two cuts, which is the potential's less what the bare slabs gain in DFT. Band edges are those of the unstrained bulk crystals in HSE06, plus any spin–orbit shift from r²SCAN in VASP, lined up by the atoms' potentials in each slab's middle, and followed to the interface along any field there.", "check_against_measurements": {"summary": "The valence offsets were compared with published measurements on 103 pairs, whatever face was measured, and the conduction offsets on 40, many of them derived from measured gaps. They were 0.91 and 0.93 eV off (root mean square). Half of the valence offsets were within 0.38 eV, but 19 missed by over 1 eV, and the worst by 3.9 eV. Sorted afterwards, those with a face that is said to be made neutral by a partly filled plane, or with a warning of a field, did no better than predicting no change, and those with a gap of over 6 eV were about 1.2 eV off. The work and the dipole are unchecked. About a fifth of the library was added after this comparison: most of its magnets, ordered alloys and semimetals, every crystal of over 24 atoms, and those with Pr, Nd or a noble gas.", "properties": {"valence offset": {"bar": "missed, with a mean error in a change of 0.92 eV, against a bar of 0.35 and 1.76 for predicting no change", "least_change_taken_as_resolved": "0.95 eV"}, "conduction offset": {"bar": "missed, with a mean error in a change of 0.70 eV, against a bar of 0.35 and 1.42 for predicting no change", "least_change_taken_as_resolved": "0.95 eV"}}}, "warnings": ["Under this face, ScAlN₂'s ordered cell has planes with unlike shares of Sc and Al, where a random alloy's are alike. So its bare levels and the values belong to this ordering and ending, and needn't be the alloy's.", "ScAlN₂ is a small ordered cell, which stands for a crystal whose mixed atoms are usually disordered. Its gap and band edges may differ from a random one's by a few tenths of an eV.", "Nothing tests how far the two crystals would react in time, or whether this interface could be grown. Other faces, endings or oxygen contents can give very different values."], "caution": "Some of these results are doubtful; see the notes after them.", "substrate": {"formula": "BiNbO4", "space_group": "Pnna", "lattice_lengths_A": [5.681, 11.672, 4.98], "face": "(010)", "cells_in_the_ending": 1, "outer_planes_before_relaxing": "Bi, O₂ at 1.2 Å, O₂ at 2.2 Å, Nb₂ at 2.9 Å (the cut goes through a plane of Bi₂, and leaves it partly filled, with Bi)", "on_the_relaxed_bare_face": "each element's outermost atom lies at a depth of 0.0 Å for Bi, 0.5 Å for O and 2.1 Å for Nb", "hse06_gap_eV": 4.14, "r2scan_rvv10_gap_without_spin_orbit_coupling_eV": 3.42, "spin_orbit_coupling_included": true, "bare_ionisation_energy_eV": 5.99, "bare_electron_affinity_eV": 1.85}, "film": {"formula": "ScAlN2", "space_group": "Pmc2_1", "lattice_lengths_A": [3.322, 5.916, 4.934], "face": "(100)", "cells_in_the_ending": 1, "outer_planes_before_relaxing": "Sc₂N₂, Al₂N₂ at 1.7 Å", "on_the_relaxed_bare_face": "each element's outermost atom lies at a depth of 0.0 Å for Sc, 0.1 Å for N and 1.7 Å for Al", "note": "The lattice lengths are the unstrained crystal's, and the bare levels the strained film's.", "hse06_gap_eV": 4.21, "r2scan_rvv10_gap_without_spin_orbit_coupling_eV": 3.37, "spin_orbit_coupling_included": false, "bare_ionisation_energy_eV": 3.9, "bare_electron_affinity_eV": -0.31}, "fit": "1 cell of ScAlN₂(100) on 1 of BiNbO₄(010), with [001] along [001], in 28.3 Å² and 96 atoms; the film is strained by +0.9% and −4.0% in the plane and +1.9% along its normal", "values": {"valence_offset_eV": 1.97, "conduction_offset_eV": 2.04, "work_of_separation_J_per_m2": 1.58, "shortest_distance_across_A": 2.16, "interface_dipole_eV": -0.11, "alignment": "staggered (type II), with the lower conduction edge in BiNbO₄ and the higher valence edge in ScAlN₂"}, "standard_errors": {}, "definitions": {"valence_offset_eV": "The film's valence edge less the substrate's.", "conduction_offset_eV": "The film's conduction edge less the substrate's.", "work_of_separation_J_per_m2": "The energy to part the interface into two relaxed slabs, with the film still strained.", "shortest_distance_across_A": "The shortest distance between an atom of the substrate and one of the film.", "interface_dipole_eV": "How far joining raises the film's levels against the substrate's, from where a common vacuum level puts them."}, "search": ["the learned potential PET-MAD, with D3's dispersion, relaxed 32 placings of 2 pairs of endings, and has a work of separation of 1.66 J/m² for this one", "BiNbO₄ ends, before relaxing and in one cell of its face, in Bi, O₂ at 1.2 Å, O₂ at 2.2 Å, Nb₂ at 2.9 Å (the cut goes through a plane of Bi₂, and leaves it partly filled, with Bi)", "ScAlN₂ ends, before relaxing and in one cell of its face, in Sc₂N₂, Al₂N₂ at 1.7 Å", "ScAlN₂'s indices are on its ordered cell's axes, and its (100) is the (11-20) face of its parent wurtzite"], "other_endings": ["in the same DFT with ScAlN₂ ending in Al₂N₂, Sc₂N₂ at 1.7 Å, which ranks 0.21 J/m² behind: valence offset +1.80 eV, conduction offset +1.87 eV, dipole +2.66 eV and work of separation 1.36 J/m², with a bare ionisation energy of 6.85 eV for ScAlN₂ and Al–O nearest across (its joined cell's furthest atom, of Bi, moved 1.05 Å)"], "bonding": "shortest distance across 2.16 Å (Sc–O, the film's atom first); contacts within 1.17 times their covalent radii and 0.7 Å of both atoms' shortest: Sc–O 7.1 per nm² at 2.16–2.17 Å, N–Bi 3.5 per nm² at 2.22 Å", "structure": {"cell_A": [[4.98, 0.0, 0.0], [0.0, 5.681, 0.0], [0.0, 0.0, 56.0]], "symbols": "Bi O O O O Nb Nb O O O O Bi Bi O O O O Nb Nb O O O O Bi Bi O O O O Nb Nb O O O O Bi Bi O O O O Nb Nb O O O O Bi Al Al N N Sc Sc N N Al Al N N Sc Sc N N Al Al N N Sc Sc N N Al Al N N Sc Sc N N Al Al N N Sc Sc N N Al Al N N Sc Sc N N", "substrate_atoms": 48, "positions_from_the_learned_potential_A": [[3.58, 4.16, 6.69], [0.29, 5.04, 7.41], [4.37, 2.34, 7.27], [2.46, 0.7, 8.47], [2.59, 3.71, 8.49], [3.71, 1.89, 9.03], [1.11, 4.85, 9.15], [4.96, 0.7, 9.82], [0.07, 3.49, 9.79], [2.04, 5.19, 10.91], [2.89, 2.36, 10.8], [3.61, 4.26, 12.0], [1.37, 1.42, 12.0], [2.91, 0.47, 13.15], [2.07, 3.31, 13.15], [4.96, 4.88, 14.25], [0.02, 2.04, 14.25], [1.24, 3.7, 14.92], [3.73, 0.86, 14.92], [2.51, 4.88, 15.59], [2.47, 2.04, 15.59], [4.56, 0.47, 16.68], [0.42, 3.31, 16.68], [3.86, 4.26, 17.84], [1.12, 1.42, 17.84], [0.42, 5.21, 18.99], [4.56, 2.37, 18.99], [2.47, 0.8, 20.08], [2.51, 3.64, 20.08], [3.73, 1.98, 20.75], [1.24, 4.82, 20.75], [0.02, 0.8, 21.42], [4.96, 3.64, 21.42], [2.07, 5.21, 22.52], [2.91, 2.37, 22.52], [3.61, 4.26, 23.67], [1.37, 1.42, 23.67], [3.09, 0.59, 24.72], [1.93, 3.43, 24.77], [4.69, 4.55, 26.1], [0.4, 1.67, 26.19], [1.23, 3.6, 26.66], [3.78, 0.75, 26.55], [2.23, 5.11, 27.05], [2.81, 2.24, 26.95], [4.18, 0.5, 28.56], [0.92, 3.23, 28.6], [1.3, 0.98, 28.74], [1.61, 1.15, 49.01], [4.1, 2.59, 49.0], [3.36, 0.99, 49.31], [0.87, 2.74, 49.31], [3.94, 0.0, 47.64], [1.45, 3.73, 47.64], [1.09, 0.1, 47.56], [3.58, 3.63, 47.56], [1.54, 0.95, 45.88], [4.03, 2.78, 45.88], [3.41, 1.03, 45.93], [0.92, 2.7, 45.93], [3.95, 0.04, 44.22], [1.46, 3.69, 44.22], [1.12, 0.08, 44.22], [3.61, 3.65, 44.22], [1.54, 0.94, 42.53], [4.03, 2.79, 42.53], [3.41, 1.04, 42.53], [0.92, 2.7, 42.53], [3.95, 0.04, 40.84], [1.46, 3.69, 40.84], [1.12, 0.08, 40.84], [3.61, 3.65, 40.84], [1.54, 0.94, 39.14], [4.03, 2.79, 39.14], [3.41, 1.04, 39.14], [0.92, 2.7, 39.14], [3.95, 0.04, 37.45], [1.46, 3.69, 37.45], [1.12, 0.08, 37.45], [3.61, 3.65, 37.45], [1.54, 0.94, 35.76], [4.03, 2.79, 35.76], [3.41, 1.04, 35.76], [0.92, 2.7, 35.76], [3.94, 0.04, 34.05], [1.45, 3.7, 34.05], [1.12, 0.1, 34.08], [3.6, 3.65, 34.11], [1.53, 0.98, 32.43], [3.99, 2.82, 32.4], [3.39, 1.06, 32.35], [0.89, 2.71, 32.33], [3.89, 0.01, 30.64], [1.43, 3.72, 30.61], [1.08, 0.09, 30.8], [3.46, 3.79, 30.91]], "relaxed_positions_A": [[3.58, 4.16, 6.69], [0.29, 5.04, 7.41], [4.37, 2.34, 7.27], [2.46, 0.7, 8.47], [2.59, 3.71, 8.49], [3.71, 1.89, 9.03], [1.11, 4.85, 9.15], [4.96, 0.7, 9.82], [0.07, 3.49, 9.79], [2.04, 5.19, 10.91], [2.89, 2.36, 10.8], [3.61, 4.26, 12.0], [1.37, 1.42, 12.0], [2.91, 0.47, 13.15], [2.07, 3.31, 13.15], [4.96, 4.88, 14.25], [0.02, 2.04, 14.25], [1.24, 3.7, 14.92], [3.73, 0.86, 14.92], [2.51, 4.88, 15.59], [2.47, 2.04, 15.59], [4.56, 0.47, 16.68], [0.42, 3.31, 16.68], [3.86, 4.26, 17.84], [1.12, 1.42, 17.84], [0.42, 5.21, 18.99], [4.56, 2.37, 18.99], [2.47, 0.8, 20.08], [2.51, 3.64, 20.08], [3.73, 1.98, 20.75], [1.24, 4.82, 20.75], [0.02, 0.8, 21.42], [4.96, 3.64, 21.42], [2.07, 5.21, 22.52], [2.91, 2.37, 22.52], [3.61, 4.26, 23.67], [1.37, 1.42, 23.67], [3.08, 0.57, 24.71], [1.93, 3.41, 24.76], [4.71, 4.55, 26.08], [0.39, 1.68, 26.15], [1.25, 3.58, 26.66], [3.8, 0.73, 26.54], [2.24, 5.1, 27.06], [2.81, 2.22, 26.94], [4.2, 0.48, 28.54], [0.92, 3.19, 28.59], [1.31, 0.95, 28.76], [1.61, 1.14, 49.0], [4.1, 2.58, 49.0], [3.36, 0.99, 49.31], [0.87, 2.74, 49.31], [3.94, -0.0, 47.64], [1.45, 3.73, 47.64], [1.09, 0.1, 47.56], [3.58, 3.63, 47.56], [1.54, 0.95, 45.88], [4.03, 2.77, 45.88], [3.41, 1.02, 45.93], [0.92, 2.7, 45.93], [3.95, 0.04, 44.22], [1.46, 3.69, 44.22], [1.12, 0.08, 44.22], [3.61, 3.65, 44.22], [1.54, 0.94, 42.53], [4.03, 2.78, 42.53], [3.41, 1.03, 42.53], [0.92, 2.69, 42.53], [3.95, 0.04, 40.84], [1.46, 3.69, 40.84], [1.12, 0.08, 40.84], [3.61, 3.65, 40.84], [1.54, 0.94, 39.14], [4.03, 2.78, 39.14], [3.41, 1.03, 39.14], [0.92, 2.69, 39.14], [3.95, 0.04, 37.45], [1.46, 3.69, 37.45], [1.12, 0.08, 37.45], [3.61, 3.65, 37.45], [1.54, 0.94, 35.76], [4.03, 2.78, 35.76], [3.41, 1.03, 35.76], [0.92, 2.69, 35.76], [3.93, 0.04, 34.05], [1.44, 3.7, 34.05], [1.11, 0.09, 34.08], [3.59, 3.65, 34.11], [1.53, 0.98, 32.44], [3.98, 2.83, 32.41], [3.39, 1.06, 32.34], [0.88, 2.71, 32.33], [3.88, 0.02, 30.64], [1.42, 3.7, 30.62], [1.07, 0.09, 30.8], [3.45, 3.79, 30.91]], "largest_force_eV_per_A": 0.006}, "notes_on_the_results": {"known_limit": "BiNbO₄'s gap here, which adds spin–orbit shifts from r²SCAN in VASP to HSE06's edges at a set of k-points, is probably wider than HSE06's own. ", "warnings": ["BiNbO₄'s bare levels, and so the dipole, are those of its partly filled plane, and may be far from a real surface's. So may the line-up, where the crystals hardly bond."]}, "run_times": ["structure search with the learned potential PET-MAD and D3 (96 atoms): 203 s on 16 vCPUs (AMD EPYC).", "r²SCAN+rVV10 potentials and edges of a bulk crystal in our DFT code, 2 runs (8 to 24 atoms): 4 to 6 s each on 16 vCPUs (AMD EPYC).", "HSE06 band edges of a bulk crystal in our DFT code (24 atoms): 8 s on 60 vCPUs (AMD EPYC).", "HSE06 band edges of a bulk crystal in our DFT code (8 atoms): 5 s on 16 vCPUs (AMD EPYC).", "r²SCAN+rVV10 relaxation of a slab in our DFT code, 5 runs (48 to 96 atoms): 39 to 255 s each on 16 vCPUs (AMD EPYC).", "r²SCAN+rVV10 single point of a slab in our DFT code, 5 runs (48 to 96 atoms): 16 to 78 s each on 16 vCPUs (AMD EPYC, Intel Xeon)."]}